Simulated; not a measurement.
{"material": "amorphous Si₉₅Ta₅ oxynitride with 25% N", "family": "silicate, aluminate and oxynitride glasses", "design": {"Al": 0, "Mg": 0, "Sr": 0, "La": 0, "Y": 0, "Sc": 0, "Ta": 5, "Ti": 0, "nitrogen": 25}, "nominal_atomic_percent": {"Si": 33.93, "Ta": 1.79, "O": 48.21, "N": 16.07}, "method": "One small cell of this glass, which a learned potential quenched from the melt. r²SCAN in the DFT code relaxed the atoms without spin, in a cell whose volume the potential had set, and HSE06 was run on the result. A gap lies between a cell's highest filled and lowest empty levels at Γ, so tail and defect states count. The formation energy is from the elements' crystals and O₂ and N₂ molecules, with no correction. The quench is many orders of magnitude faster than any real melt's, and the glass has no hydrogen or pores, so a deposited film may be denser or lighter. This composition may crystallise, unmix or lose nitrogen when it is really melted.", "check_against_measurements": "None of these values has been checked against measurements.", "atoms_in_the_cell": {"N": 13, "O": 39, "Si": 28, "Ta": 1}, "shows_crystalline_order": false, "formation_energy_ev_per_atom": -2.379, "r2scan_gap_ev": 3.469, "hse06_gap_ev": 4.449, "relaxation": {"converged": true, "steps": 5, "energy_change_ev": -0.09, "largest_force_left_ev_per_angstrom": 0.015}, "structure_from_the_learned_potential": {"cubic_cell_side_angstrom": 10.338, "positions_angstrom": {"N": [[3.165, 6.333, 4.361], [1.967, 2.834, 8.076], [5.085, 6.124, 2.712], [9.741, 1.913, 8.484], [1.849, 6.147, 9.692], [4.778, 0.041, 9.377], [8.605, 1.346, 5.806], [6.234, 8.545, 7.525], [0.012, 1.158, 1.207], [1.181, 3.348, 0.481], [1.852, 0.691, 9.624], [7.127, 8.731, 9.905], [7.083, 5.799, 0.264]], "O": [[3.597, 2.678, 5.958], [7.08, 5.773, 7.556], [6.823, 9.867, 5.008], [3.218, 8.049, 0.898], [9.285, 7.303, 0.12], [10.094, 0.192, 3.864], [0.704, 7.605, 5.255], [4.08, 3.755, 3.733], [7.986, 6.091, 2.48], [8.567, 3.012, 1.197], [3.145, 0.423, 7.25], [2.762, 8.547, 8.726], [0.73, 5.196, 4.533], [1.265, 1.316, 5.743], [0.011, 4.749, 8.395], [1.544, 9.479, 2.301], [7.22, 0.726, 8.235], [10.151, 5.278, 1.196], [3.983, 8.704, 3.305], [9.647, 9.757, 9.56], [3.895, 0.274, 1.576], [8.344, 7.882, 5.881], [7.597, 3.223, 7.399], [6.42, 3.879, 2.25], [4.617, 6.765, 9.359], [2.53, 5.194, 1.885], [9.145, 9.234, 1.737], [10.173, 9.663, 6.482], [6.172, 1.621, 0.92], [3.806, 2.411, 10.306], [5.778, 4.363, 5.778], [10.101, 3.21, 3.311], [8.405, 4.605, 5.244], [5.737, 7.567, 5.022], [10.236, 7.297, 7.749], [5.87, 1.95, 4.976], [0.054, 3.407, 6.193], [7.558, 1.519, 3.17], [1.924, 5.955, 6.866]], "Si": [[10.157, 0.585, 5.444], [2.253, 2.402, 9.769], [10.156, 2.816, 1.641], [0.321, 3.257, 7.801], [2.485, 1.824, 6.734], [3.632, 5.2, 3.099], [6.507, 5.496, 1.954], [4.845, 3.207, 5.088], [4.712, 1.096, 0.415], [7.179, 2.482, 1.893], [6.788, 8.482, 5.894], [8.706, 6.062, 0.983], [3.135, 9.232, 2.016], [0.928, 6.089, 8.179], [6.326, 9.774, 8.729], [3.121, 10.14, 8.754], [1.394, 5.061, 0.7], [0.047, 10.17, 2.301], [9.907, 8.079, 6.341], [9.926, 4.069, 4.762], [4.573, 7.31, 3.924], [8.726, 8.828, 0.189], [3.115, 7.343, 9.778], [0.102, 0.81, 9.765], [8.279, 1.734, 7.509], [7.232, 1.08, 4.727], [7.262, 4.518, 6.467], [1.691, 6.294, 5.257]], "Ta": [[6.459, 6.932, 8.992]]}}, "structure_relaxed_by_dft": {"cubic_cell_side_angstrom": 10.338, "positions_angstrom": {"N": [[3.162, 6.329, 4.345], [1.977, 2.839, 8.089], [5.077, 6.136, 2.694], [9.743, 1.91, 8.491], [1.85, 6.161, 9.683], [4.786, 0.038, 9.378], [8.614, 1.352, 5.81], [6.249, 8.526, 7.524], [10.331, 1.149, 1.212], [1.171, 3.344, 0.482], [1.862, 0.679, 9.634], [7.129, 8.72, 9.892], [7.1, 5.833, 0.264]], "O": [[3.587, 2.697, 5.957], [7.094, 5.776, 7.528], [6.822, 9.889, 5.021], [3.228, 8.072, 0.886], [9.3, 7.321, 0.181], [10.111, 0.185, 3.877], [0.696, 7.584, 5.243], [4.089, 3.759, 3.723], [7.99, 6.059, 2.502], [8.564, 3.032, 1.194], [3.165, 0.441, 7.257], [2.782, 8.547, 8.693], [0.734, 5.169, 4.514], [1.254, 1.324, 5.767], [0.012, 4.745, 8.427], [1.535, 9.474, 2.279], [7.234, 0.713, 8.218], [10.17, 5.293, 1.231], [3.964, 8.71, 3.303], [9.641, 9.75, 9.584], [3.892, 0.284, 1.578], [8.337, 7.88, 5.861], [7.577, 3.221, 7.399], [6.396, 3.886, 2.219], [4.625, 6.775, 9.385], [2.545, 5.18, 1.864], [9.119, 9.249, 1.769], [10.179, 9.645, 6.474], [6.182, 1.608, 0.92], [3.81, 2.41, 10.31], [5.768, 4.379, 5.765], [10.081, 3.191, 3.318], [8.399, 4.581, 5.234], [5.734, 7.576, 4.996], [10.226, 7.275, 7.726], [5.878, 1.964, 5.001], [0.056, 3.437, 6.221], [7.544, 1.541, 3.172], [1.906, 5.916, 6.847]], "Si": [[10.16, 0.578, 5.457], [2.261, 2.389, 9.78], [10.149, 2.802, 1.647], [0.329, 3.257, 7.821], [2.486, 1.825, 6.738], [3.637, 5.199, 3.091], [6.508, 5.503, 1.951], [4.843, 3.211, 5.088], [4.718, 1.093, 0.417], [7.175, 2.494, 1.887], [6.785, 8.488, 5.881], [8.722, 6.069, 1.015], [3.126, 9.248, 2.013], [0.927, 6.078, 8.16], [6.338, 9.767, 8.715], [3.136, 10.144, 8.747], [1.391, 5.064, 0.688], [0.039, 10.166, 2.312], [9.898, 8.065, 6.319], [9.923, 4.056, 4.773], [4.563, 7.32, 3.909], [8.71, 8.832, 0.221], [3.117, 7.37, 9.777], [0.112, 0.792, 9.775], [8.279, 1.743, 7.514], [7.233, 1.097, 4.73], [7.253, 4.511, 6.456], [1.681, 6.277, 5.242]], "Ta": [[6.455, 6.908, 8.978]]}}, "run_times": ["a learned potential's quench at 7 K/ps in LAMMPS, 4 melts to a run, 4 runs (401 to 403 atoms): 3,527 to 4,982 s each on 4 vCPUs (AMD EPYC, Intel Xeon).", "a learned potential's quench of 6 small cells in LAMMPS (81 atoms): 281 s on 4 vCPUs (AMD EPYC).", "r²SCAN relaxation, 6 runs (76 to 84 atoms): 16 to 146 s each on 16 vCPUs (AMD EPYC, Intel Xeon).", "r²SCAN single point, 6 runs (76 to 84 atoms): 5 to 16 s each on 16 vCPUs (AMD EPYC, Intel Xeon).", "HSE06 single point, 6 runs (76 to 84 atoms): 12 to 53 s each on 16 vCPUs (AMD EPYC, Intel Xeon)."]}